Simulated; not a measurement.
{"reaction": "MoH2(O)Cl2 + AlH3 → MoH3(O)Cl + AlH2Cl", "what": "Exchange of ligands in the gas: Cl on Mo changes places with H on the Al of AlH3.", "about": "One reaction of two uncharged molecules in the gas. The first is a precursor for atomic layer or chemical vapour deposition, a fragment of one or the product of its earlier exchanges, and the other a co-reactant, etchant, by-product or radical that it may meet. Such reactions run where doses overlap, and are only analogues of those on a surface. The reaction was listed by rule, so the same pair may react faster in another way, and its molecules may never have been made. Each is taken as a monomer, though some, such as BH3 and many of Al's, dimerise. Formulas show which atoms are joined, and no multiple bonds.", "method": {"program": "PySCF 2.15.1, in Gaussian basis sets with density fitting. Elements beyond Kr have scalar-relativistic core potentials, and lighter ones no relativity.", "search": "The learned potential OrbMol-v2 searched each molecule's shapes, conformers and spins. It sought the path from random guesses with the bonds half made, and by drawing the free molecules together, and followed each saddle down on both sides. Isomers of one complex are taken to interconvert freely.", "structures": "The lowest few forms of each molecule and the lowest path's saddles were relaxed in ωB97X-D3(BJ), in def2-TZVP with def2-SVP on C and H. So were that path's intermediates, and the reactants' complex and the deepest one where the potential binds them by over 34 kJ/mol, in one whole spin. That functional also gave the harmonic vibrations (by finite differences), the dipoles, the Mayer bond orders and the Hirshfeld charges, whose free atoms are spherical, spin-restricted Hartree–Fock ones. A structure that is marked as repeated is ωB97X-V's instead, as are its vibrations.", "energies": "Single points on those structures in def2-TZVPD, with no counterpoise correction. ωB97M-V is the main method, and each molecule has the spin that is lowest in it. Open shells are unrestricted, and so is a singlet saddle, pair's complex or molecule with a partly filled d shell, where ωB97X-D3(BJ) finds that lower. Those states were tested for stability only in that functional, from which the others start. The d⁰ molecules of Cr, Ru and Os were tested too, unless a doubt says otherwise, but are taken as open shells only where all four functionals prefer that by 8 kJ/mol or more, since exact exchange favours it. Other singlet molecules are restricted and untested. r²SCAN has no exact exchange, and usually puts barriers too low. Spin–orbit coupling is left out, but for the levels of free O, OH and halogen atoms, which are from separate first-order PBE0 runs in our DFT code.", "CCSD(T)": "On restricted Hartree–Fock orbitals with a frozen core, in def2-TZVPP, plus MP2's change on going to def2-QZVPP. It isn't extrapolated to a complete basis. Transition metals' outer s and p shells, and the d shells of Ga to Br and In to I, are correlated in these valence bases with no counterpoise correction, which overbinds their saddles and complexes (by up to 26 kJ/mol, or 39%, in a few tests in MP2).", "thermal_terms": "Ideal gases at 1 bar, of rigid rotors with unscaled harmonic vibrations, each in one conformer. The entropy of modes under about 100 cm⁻¹ is damped by Grimme's formula. All the methods share these terms.", "rates": "Transition-state theory from the free reactants over each saddle, with Eckart's tunnelling. That is in series with their meeting, as hard spheres 5 Å across, and with the products' parting, by detailed balance with such a meeting (or for a single product, with its falling apart at kT/h). They're forward rates, in the limit of high pressure, with any complex in a steady state. An error of 10 kJ/mol changes one eightfold at 300 °C. The shared entropies' error can be tenfold too, and isn't in the spread."}, "known_errors": ["Against measurements on small molecules, ωB97M-V missed three of our five marks. Its reaction enthalpies are off by 7 kJ/mol on average (8%) in 27 cases with no transition metal, which passed, and by 20 (24%) in 14 with one, which missed. Its 16 rates of abstraction are off threefold on average, which passed. Its 12 other rates are off twentyfold, and their changes between like cases by 106%, which missed. The worst are its only two of transition metals: Ti(NMe2)4 with NH3 is ten million times too slow, for no known reason, and Fe(CO)4 with H2, which changes spin, 20,000 times too fast. Its 20 activation energies are off by 7 kJ/mol (42%), which missed. In that order CCSD(T), which lacks that Ti case, is off by 6%, 16%, elevenfold, eightfold and 21%. Four more cases have no calculated rate. Nearly all the rates are of silanes and germanes, and none is of Mo, W, Ru, Rh or Ir, nor of an exchange between centres, a silylation, an addition to an oxo or a transfer of O.", "In 47 random cases with a rate, most of them small, a separate search from other random starts gave one over ten times higher in 1 (2%), by 300,000 times, and over ten times lower in 2.", "DFT refines only the potential's lowest saddle for a stage, unless that fails. "], "molecules": {"MoH2(O)Cl2": {"spin": "singlet", "reacting_bonds": ["Mo–Cl 2.27 Å, order 1.02"], "charges_e": ["Mo +0.71"], "dipole_D": 0.7, "symmetry_number": 1}, "AlH3": {"spin": "singlet", "reacting_bonds": ["Al–H 1.59 Å, order 0.95"], "charges_e": ["Al +0.49"], "dipole_D": 0.0, "symmetry_number": 6}, "MoH3(O)Cl": {"spin": "singlet", "reacting_bonds": ["Mo–H 1.66 Å, order 0.92"], "charges_e": ["Mo +0.66"], "dipole_D": 0.86, "symmetry_number": 1}, "AlH2Cl": {"spin": "singlet", "reacting_bonds": ["Al–Cl 2.10 Å, order 1.18"], "charges_e": ["Al +0.52"], "dipole_D": 1.3, "symmetry_number": 2}}, "reaction_enthalpy_at_298_K_kJ_mol": {"ωB97M-V": -80.7, "PW6B95-D3(BJ)": -72.0, "PBE0-D3(BJ)": -72.5, "r²SCAN-D4": -68.8, "CCSD(T)": -77.9, "range": "11.9 kJ/mol, 16% of their mean size", "signs": "agree"}, "of_which_zero_point_kJ_mol": 4.6, "reaction_entropy_at_298_K_J_mol_K": 15.1, "ωB97M-V_reaction_free_energy_at_1_bar_kJ_mol": {"100 °C": -86.4, "200 °C": -88.0, "300 °C": -89.6, "400 °C": -91.1}, "paths": [{"whole_spin": "singlet", "tries": 64, "path": "The lowest found. A lower one may exist.", "stages": [{"no_barrier": "On the potential the free reactants can fall together into an intermediate with both the old and the new bonds with no barrier. ωB97X-D3(BJ) single points at 16 places on that approach, from +2 to -107 kJ/mol over those molecules in their lowest spins, show none over 4 kJ/mol, though one between two of them wouldn't show, and that functional and basis tend to bind more than ωB97M-V does."}, {"no_saddle_in_DFT": "On the potential the free products can fall together into an intermediate with both the old and the new bonds with no barrier. ωB97X-D3(BJ) single points at 24 places on that approach, from +1 to -101 kJ/mol over those molecules in their lowest spins, rise by 4 kJ/mol, so there may be a barrier of up to about that, but a search from their top found no saddle of this reaction."}], "lowest_complexes_found": [{"what": "the reactants' complex", "enthalpy_over_the_free_reactants_at_298_K_kJ_mol": {"ωB97M-V": -107.5, "PW6B95-D3(BJ)": -115.3, "PBE0-D3(BJ)": -115.2, "r²SCAN-D4": -120.9, "range": "13.4 kJ/mol, 12% of their mean size", "signs": "agree"}, "entropy_at_298_K_J_mol_K": -153.2, "parting": ["Mo–Cl 2.27 Å, order 1.10", "Al–H 1.77 Å, order 0.38"], "forming": ["Mo–H 1.81 Å, order 0.55", "Al–Cl 4.14 Å, order 0.00"], "other_bonds_between_the_two": ["Mo–Al 2.76 Å, order 0.29", "O–Al 1.86 Å, order 0.66"], "charge_on_the_first_reactants_atoms_e": -0.04}]}], "rates": {"no_saddle": "The methods enter only by the reaction's free energy, so their agreement says nothing of the rate's error.", "°C": [100, 200, 300, 400], "log10_rate_constant_cm3_per_molecule_and_s": {"hard spheres": [-9.4, -9.3, -9.3, -9.2]}, "ωB97M-V_log10_chance_per_collision": [0.0, 0.0, 0.0, 0.0], "ωB97M-V_limited_at_300_°C_by": "the reactants' meeting, so this is only a ceiling, and the need to line up can make the real rate far lower"}, "doubts": ["Some of these results are doubtful; see the notes after them."], "notes_on_the_results": {"doubts": ["In DFT a singlet complex of the two, or a descent from their saddle, relaxed to a form with a new H–H bond, which isn't listed. So the pair may lose H2 instead of giving these products.", "A stage of the singlet path has no saddle in DFT, and its rate takes that stage to be no bottleneck.", "At 100 °C and 1 bar a complex's free energy in ωB97M-V is 84 kJ/mol under both the free reactants' and the products'. So once collisions have cooled it the pair can be held there, and the products may come far more slowly than this rate, which counts only free reactants."]}, "run_times": ["search over shapes, conformers and spins, with the learned potential OrbMol-v2, 4 runs (4 to 6 atoms): 13 to 26 s each on 4 vCPUs (AMD EPYC, Intel Xeon).", "ωB97X-D3(BJ) relaxations and vibrations, and single points in four functionals, in PySCF, 3 runs (6 atoms): 109 to 150 s each on 8 vCPUs (AMD EPYC).", "search for forms with the ligands in other places, with the learned potential OrbMol-v2, 2 runs (6 atoms): 31 to 33 s each on 4 vCPUs (AMD EPYC).", "ωB97X-D3(BJ) relaxations and vibrations, and single points in four functionals, in PySCF, 3 runs (4 to 6 atoms): 15 to 131 s each on 4 vCPUs (AMD EPYC).", "search for a reaction's path, with the learned potential OrbMol-v2 (10 atoms): 182 s on 16 vCPUs (AMD EPYC).", "ωB97X-D3(BJ) single points along a path, in PySCF (10 atoms): 90 s on 8 vCPUs (AMD EPYC).", "ωB97X-D3(BJ) single points along a path, and a saddle search from its top, in PySCF (10 atoms): 2,144 s on 8 vCPUs (AMD EPYC).", "ωB97X-D3(BJ) relaxation of a complex, its vibrations, and single points in four functionals, in PySCF, 2 runs (10 atoms): 361 to 557 s each on 8 vCPUs (AMD EPYC).", "ωB97X-V relaxation of a complex, its vibrations, and single points in four functionals, in PySCF (10 atoms): 476 s on 32 vCPUs (AMD EPYC).", "ωB97X-D3(BJ) relaxation of a complex, in PySCF (10 atoms): 321 s on 8 vCPUs (AMD EPYC).", "ωB97X-V relaxation of a complex, in PySCF (10 atoms): 294 s on 32 vCPUs (AMD EPYC).", "CCSD(T) in a triple-zeta basis, and MP2 in that and a quadruple-zeta one, in PySCF, 2 runs (6 atoms): 95 to 190 s each on 8 vCPUs (AMD EPYC).", "CCSD(T) in a triple-zeta basis, and MP2 in that and a quadruple-zeta one, in PySCF, 2 runs (4 atoms): 7 to 17 s each on 4 vCPUs (AMD EPYC)."]}